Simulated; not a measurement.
{"reaction": "RhCp(CO) + SiH4 → RhH(SiH3)Cp(CO)", "what": "Oxidative addition in the gas: the metal inserts into the Si–H bond of SiH4.", "abbreviations": {"Cp": "cyclopentadienyl, C5H5"}, "about": "One reaction of two uncharged molecules in the gas. The first is a precursor for atomic layer or chemical vapour deposition, a fragment of one or the product of its earlier exchanges, and the other a co-reactant, etchant, by-product or radical that it may meet. Such reactions run where doses overlap, and are only analogues of those on a surface. The reaction was listed by rule, so the same pair may react faster in another way, and its molecules may never have been made. Each is taken as a monomer, though some, such as BH3 and many of Al's, dimerise. Formulas show which atoms are joined, and no multiple bonds.", "method": {"program": "PySCF 2.15.1, in Gaussian basis sets with density fitting. Elements beyond Kr have scalar-relativistic core potentials, and lighter ones no relativity.", "search": "The learned potential OrbMol-v2 searched each molecule's shapes, conformers and spins. It sought the path from random guesses with the bonds half made, and by drawing the free molecules together, and followed each saddle down on both sides. Isomers of one complex are taken to interconvert freely.", "structures": "The lowest few forms of each molecule and the lowest path's saddles were relaxed in ωB97X-D3(BJ), in def2-TZVP with def2-SVP on C and H. So were that path's intermediates, and the reactants' complex and the deepest one where the potential binds them by over 34 kJ/mol, in one whole spin. That functional also gave the harmonic vibrations (by finite differences), the dipoles, the Mayer bond orders and the Hirshfeld charges, whose free atoms are spherical, spin-restricted Hartree–Fock ones.", "energies": "Single points on those structures in def2-TZVPD, with no counterpoise correction. ωB97M-V is the main method, and each molecule has the spin that is lowest in it. Open shells are unrestricted, and so is a singlet saddle, pair's complex or molecule with a partly filled d shell, where ωB97X-D3(BJ) finds that lower. Those states were tested for stability only in that functional, from which the others start. The d⁰ molecules of Cr, Ru and Os were tested too, unless a doubt says otherwise, but are taken as open shells only where all four functionals prefer that by 8 kJ/mol or more, since exact exchange favours it. Other singlet molecules are restricted and untested. r²SCAN has no exact exchange, and usually puts barriers too low. Spin–orbit coupling is left out, but for the levels of free O, OH and halogen atoms, which are from separate first-order PBE0 runs in our DFT code.", "CCSD(T)": "On restricted Hartree–Fock orbitals with a frozen core, in def2-TZVPP, plus MP2's change on going to def2-QZVPP. It isn't extrapolated to a complete basis. Transition metals' outer s and p shells, and the d shells of Ga to Br and In to I, are correlated in these valence bases with no counterpoise correction, which overbinds their saddles and complexes (by up to 26 kJ/mol, or 39%, in a few tests in MP2).", "thermal_terms": "Ideal gases at 1 bar, of rigid rotors with unscaled harmonic vibrations, each in one conformer. The entropy of modes under about 100 cm⁻¹ is damped by Grimme's formula. All the methods share these terms.", "rates": "Transition-state theory from the free reactants over each saddle, with Eckart's tunnelling. That is in series with their meeting, as hard spheres 5 Å across, and with the products' parting, by detailed balance with such a meeting (or for a single product, with its falling apart at kT/h). They're forward rates, in the limit of high pressure, with any complex in a steady state. An error of 10 kJ/mol changes one eightfold at 300 °C. The shared entropies' error can be tenfold too, and isn't in the spread."}, "known_errors": ["Against measurements on small molecules, ωB97M-V missed three of our five marks. Its reaction enthalpies are off by 7 kJ/mol on average (8%) in 27 cases with no transition metal, which passed, and by 20 (24%) in 14 with one, which missed. Its 16 rates of abstraction are off threefold on average, which passed. Its 12 other rates are off twentyfold, and their changes between like cases by 106%, which missed. The worst are its only two of transition metals: Ti(NMe2)4 with NH3 is ten million times too slow, for no known reason, and Fe(CO)4 with H2, which changes spin, 20,000 times too fast. Its 20 activation energies are off by 7 kJ/mol (42%), which missed. In that order CCSD(T), which lacks that Ti case, is off by 6%, 16%, elevenfold, eightfold and 21%. Four more cases have no calculated rate. Nearly all the rates are of silanes and germanes, and none is of Mo, W, Ru, Rh or Ir, nor of an exchange between centres, a silylation, an addition to an oxo or a transfer of O.", "In 47 random cases with a rate, most of them small, a separate search from other random starts gave one over ten times higher in 1 (2%), by 300,000 times, and over ten times lower in 2.", "DFT refines only the potential's lowest saddle for a stage, unless that fails. "], "molecules": {"RhCp(CO)": {"spin": "singlet", "other_spins_over_it_kJ_mol": {"triplet": {"ωB97M-V": 2.1, "PW6B95-D3(BJ)": 2.7, "PBE0-D3(BJ)": -0.2, "r²SCAN-D4": -1.4}}, "charges_e": ["Rh +0.22"], "dipole_D": 2.07, "symmetry_number": 1}, "SiH4": {"spin": "singlet", "reacting_bonds": ["Si–H 1.48 Å, order 0.96"], "charges_e": ["Si +0.29"], "dipole_D": 0.0, "symmetry_number": 12}, "RhH(SiH3)Cp(CO)": {"spin": "singlet", "reacting_bonds": ["Rh–Si 2.31 Å, order 0.89", "Rh–H 1.56 Å, order 0.80"], "charges_e": ["Rh +0.24"], "dipole_D": 3.0, "symmetry_number": 1}}, "the_parted_bond_in_the_product": "Si–H 2.36 Å, order 0.11", "reaction_enthalpy_at_298_K_kJ_mol": {"ωB97M-V": -201.2, "PW6B95-D3(BJ)": -193.3, "PBE0-D3(BJ)": -210.6, "r²SCAN-D4": -221.8, "CCSD(T)": -211.6, "range": "28.5 kJ/mol, 14% of their mean size", "signs": "agree"}, "of_which_zero_point_kJ_mol": 11.9, "reaction_entropy_at_298_K_J_mol_K": -149.2, "ωB97M-V_reaction_free_energy_at_1_bar_kJ_mol": {"100 °C": -145.2, "200 °C": -130.0, "300 °C": -114.9, "400 °C": -100.0}, "paths": [{"whole_spin": "singlet", "tries": 72, "path": "The lowest found. A lower one may exist.", "stages": [{"no_barrier": "On the potential the free reactants can fall together into the product with no barrier. ωB97X-D3(BJ) single points at 22 places on that approach, from +5 to -228 kJ/mol over those molecules in their lowest spins, show none over 4 kJ/mol, though one between two of them wouldn't show, and that functional and basis tend to bind more than ωB97M-V does."}]}], "rates": {"no_saddle": "The methods enter only by the reaction's free energy, so their agreement says nothing of the rate's error.", "°C": [100, 200, 300, 400], "log10_rate_constant_cm3_per_molecule_and_s": {"hard spheres": [-9.4, -9.3, -9.3, -9.2]}, "ωB97M-V_log10_chance_per_collision": [0.0, 0.0, 0.0, 0.0], "ωB97M-V_limited_at_300_°C_by": "the reactants' meeting, so this is only a ceiling, and the need to line up can make the real rate far lower"}, "doubts": ["A single product has to lose its energy in collisions, so at a reactor's low pressure the rate can be far lower, or the product may fall apart in another way."], "run_times": ["search over shapes, conformers and spins, with the learned potential OrbMol-v2, 3 runs (5 to 18 atoms): 13 to 74 s each on 4 vCPUs (Intel Xeon).", "ωB97X-D3(BJ) relaxations and vibrations, and single points in four functionals, in PySCF, 2 runs (13 to 18 atoms): 1,307 to 1,894 s each on 8 vCPUs (AMD EPYC).", "ωB97X-D3(BJ) relaxations and vibrations, and single points in four functionals, in PySCF (5 atoms): 24 s on 4 vCPUs (AMD EPYC).", "search for a reaction's path, with the learned potential OrbMol-v2 (18 atoms): 468 s on 16 vCPUs (AMD EPYC).", "ωB97X-D3(BJ) single points along a path, in PySCF (18 atoms): 929 s on 8 vCPUs (AMD EPYC).", "CCSD(T) in a triple-zeta basis, and MP2 in that and a quadruple-zeta one, in PySCF (13 atoms): 2,704 s on 16 vCPUs (Intel Xeon).", "CCSD(T) in a triple-zeta basis, and MP2 in that and a quadruple-zeta one, in PySCF (5 atoms): 38 s on 4 vCPUs (AMD EPYC).", "CCSD(T) in a triple-zeta basis, and MP2 in that and a quadruple-zeta one, in PySCF (18 atoms): 6,193 s on 32 vCPUs (AMD EPYC)."]}